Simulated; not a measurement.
{"material": "I4/mmm Tb₂O₂Te(103) on P-3m1 CaCd₂P₂(10-11)", "family": "junctions of semiconductors and insulators", "design": {"substrate": "CaCd2P2", "film": "Tb2O2Te", "fit": 1}, "method": "One abrupt interface between two stoichiometric slabs in vacuum, at 0 K, with the film strained to the substrate. Indices are on the axes of each space group's standard setting. Each crystal was relaxed beforehand in r²SCAN+rVV10 in VASP. The learned potential PET-MAD ranked its faces and endings, and with D3 chose the arrangement, and but for magnetic metals and some other magnets set the film's thinning and inner displacements and each slab's far face, which DFT holds as they are. r²SCAN+rVV10 in our DFT code (PAW, 480 eV, dipole correction) relaxed up to 6 Å on each side of the interface, and the same atoms of each slab alone, for up to three pairs of endings. The values are those of the pair with the highest work of separation less the cost of its two cuts, which is the potential's less what the bare slabs gain in DFT. Band edges are those of the unstrained bulk crystals in HSE06, plus any spin–orbit shift from r²SCAN in VASP, lined up by the atoms' potentials in each slab's middle, and followed to the interface along any field there.", "check_against_measurements": {"summary": "The valence offsets were compared with published measurements on 103 pairs, whatever face was measured, and the conduction offsets on 40, many of them derived from measured gaps. They were 0.91 and 0.93 eV off (root mean square). Half of the valence offsets were within 0.38 eV, but 19 missed by over 1 eV, and the worst by 3.9 eV. Sorted afterwards, those with a face that is said to be made neutral by a partly filled plane, or with a warning of a field, did no better than predicting no change, and those with a gap of over 6 eV were about 1.2 eV off. The work and the dipole are unchecked. About a fifth of the library was added after this comparison: most of its magnets, ordered alloys and semimetals, every crystal of over 24 atoms, and those with Pr, Nd or a noble gas.", "properties": {"valence offset": {"bar": "missed, with a mean error in a change of 0.92 eV, against a bar of 0.35 and 1.76 for predicting no change", "least_change_taken_as_resolved": "0.95 eV"}, "conduction offset": {"bar": "missed, with a mean error in a change of 0.70 eV, against a bar of 0.35 and 1.42 for predicting no change", "least_change_taken_as_resolved": "0.95 eV"}}}, "known_limit": "Where our DFT code holds a lanthanide's 4f shell in the core, it uses pslibrary's PAW files with an added f projector. That projector was set by agreement with VASP, so a repeat in VASP isn't wholly independent.", "warnings": ["The 4f electrons of Tb are held in the core, as for a trivalent atom, by pslibrary's PAW files with an added f projector that was set by agreement with VASP.", "Nothing tests how far the two crystals would react in time, or whether this interface could be grown. Other faces, endings or oxygen contents can give very different values."], "substrate": {"formula": "CaCd2P2", "space_group": "P-3m1", "lattice_lengths_A": [4.277, 4.277, 7.011], "face": "(10-11)", "cells_in_the_ending": 1, "outer_planes_before_relaxing": "Cd, P at 0.7 Å, Ca at 1.0 Å, P at 1.3 Å", "on_the_relaxed_bare_face": "each element's outermost atom lies at a depth of 0.0 Å for Cd, 0.2 Å for P and 0.6 Å for Ca", "hse06_gap_eV": 1.62, "r2scan_rvv10_gap_without_spin_orbit_coupling_eV": 1.33, "spin_orbit_coupling_included": true, "bare_ionisation_energy_eV": 4.33, "bare_electron_affinity_eV": 2.71}, "film": {"formula": "Tb2O2Te", "space_group": "I4/mmm", "lattice_lengths_A": [3.917, 3.917, 12.436], "face": "(103)", "cells_in_the_ending": 1, "outer_planes_before_relaxing": "O, Tb₂Te at 0.7 Å, O at 1.4 Å, O at 2.8 Å", "on_the_relaxed_bare_face": "each element's outermost atom lies at a depth of 0.0 Å for O, 0.6 Å for Te and 0.6 Å for Tb", "note": "The lattice lengths are the unstrained crystal's, and the bare levels the strained film's.", "hse06_gap_eV": 1.76, "r2scan_rvv10_gap_without_spin_orbit_coupling_eV": 1.54, "spin_orbit_coupling_included": true, "bare_ionisation_energy_eV": 4.58, "bare_electron_affinity_eV": 2.81}, "fit": "2 cells of Tb₂O₂Te(103) on 2 of CaCd₂P₂(10-11), with [010] along [2-1-1-3], in 67.8 Å² and 150 atoms; the film is strained by +5.0% and −3.6% in the plane and +0.8% along its normal", "values": {"valence_offset_eV": -0.18, "conduction_offset_eV": -0.04, "work_of_separation_J_per_m2": 1.16, "shortest_distance_across_A": 2.27, "interface_dipole_eV": 0.07, "alignment": "between types I and II, as the two conduction edges are nearly level"}, "standard_errors": {}, "definitions": {"valence_offset_eV": "The film's valence edge less the substrate's.", "conduction_offset_eV": "The film's conduction edge less the substrate's.", "work_of_separation_J_per_m2": "The energy to part the interface into two relaxed slabs, with the film still strained.", "shortest_distance_across_A": "The shortest distance between an atom of the substrate and one of the film.", "interface_dipole_eV": "How far joining raises the film's levels against the substrate's, from where a common vacuum level puts them."}, "search": ["the learned potential PET-MAD, with D3's dispersion, relaxed 32 placings, and has a work of separation of 1.17 J/m² for this one", "CaCd₂P₂ ends, before relaxing and in one cell of its face, in Cd, P at 0.7 Å, Ca at 1.0 Å, P at 1.3 Å", "Tb₂O₂Te ends, before relaxing and in one cell of its face, in O, Tb₂Te at 0.7 Å, O at 1.4 Å, O at 2.8 Å", "the potential has no spin, and was given Y in place of Tb"], "other_endings": [], "bonding": "shortest distance across 2.27 Å (O–Cd, the film's atom first); contacts within 1.17 times their covalent radii and 0.7 Å of both atoms' shortest: O–Cd 1.5 per nm² at 2.27 Å, O–Ca 1.5 per nm² at 2.31 Å, Te–Cd 1.5 per nm² at 2.83 Å, Tb–P 5.9 per nm² at 3.03–3.48 Å, Te–Ca 1.5 per nm² at 3.17 Å, Tb–Cd 1.5 per nm² at 3.30 Å", "structure": {"cell_A": [[2.139, 7.929, 0.0], [-8.555, 0.0, 0.0], [0.0, 0.0, 57.6]], "symbols": "Cd P Ca P Cd Cd P Ca P Cd Cd P Ca P Cd Cd P Ca P Cd Cd P Ca P Cd Cd P Ca P Cd Cd P Ca P Cd Cd P Ca P Cd Cd P Ca P Cd Cd P Ca P Cd Cd P Ca P Cd Cd P Ca P Cd Cd P Ca P Cd Cd P Ca P Cd O Tb Te Tb O O Tb Te Tb O O Tb Te Tb O O Tb Te Tb O O Tb Te Tb O O Tb Te Tb O O Tb Te Tb O O Tb Te Tb O O Tb Te Tb O O Tb Te Tb O O Tb Te Tb O O Tb Te Tb O O Tb Te Tb O O Tb Te Tb O O Tb Te Tb O O Tb Te Tb O", "substrate_atoms": 70, "positions_from_the_learned_potential_A": [[-4.28, 2.09, 6.81], [-2.14, 3.47, 7.0], [-4.28, 5.5, 7.44], [-2.14, 7.53, 7.59], [-2.14, 0.78, 8.48], [-2.14, 3.78, 9.59], [-4.28, 5.12, 10.35], [-2.14, 7.19, 10.65], [-2.14, 1.35, 10.99], [-4.28, 2.68, 11.64], [-4.28, 5.54, 12.92], [-2.14, 6.87, 13.61], [-2.14, 1.01, 13.92], [-4.28, 3.07, 14.22], [-2.14, 4.41, 14.92], [-2.14, 7.27, 16.2], [-2.14, 0.68, 16.89], [-4.28, 2.74, 17.19], [-2.14, 4.8, 17.5], [-4.28, 6.14, 18.19], [-2.14, 1.07, 19.47], [-4.28, 2.41, 20.16], [-2.14, 4.47, 20.47], [-4.28, 6.53, 20.78], [-2.14, 7.87, 21.47], [-4.28, 2.8, 22.75], [-2.15, 4.13, 23.43], [-4.3, 6.23, 23.74], [-4.27, 0.32, 24.02], [-2.12, 1.65, 24.68], [-2.21, 4.71, 25.94], [-4.33, 5.98, 26.86], [-4.27, 0.02, 27.0], [-2.12, 2.0, 27.22], [-4.14, 3.49, 27.76], [0.0, 2.09, 6.81], [-6.41, 3.47, 7.0], [-0.0, 5.5, 7.44], [-6.42, 7.53, 7.59], [-6.42, 0.78, 8.48], [-6.42, 3.78, 9.59], [0.0, 5.12, 10.35], [-6.42, 7.19, 10.65], [-6.42, 1.35, 10.99], [0.0, 2.68, 11.64], [-0.0, 5.54, 12.92], [-6.42, 6.87, 13.61], [-6.42, 1.01, 13.92], [-0.0, 3.07, 14.22], [-6.42, 4.41, 14.92], [-6.42, 7.27, 16.2], [-6.42, 0.68, 16.89], [-0.0, 2.74, 17.19], [-6.42, 4.8, 17.5], [0.0, 6.14, 18.19], [-6.42, 1.07, 19.47], [0.0, 2.41, 20.16], [-6.42, 4.47, 20.47], [-0.0, 6.53, 20.78], [-6.42, 7.87, 21.47], [-0.0, 2.8, 22.75], [-6.42, 4.12, 23.43], [0.0, 6.19, 23.74], [0.02, 0.34, 24.02], [-6.39, 1.66, 24.74], [-6.36, 4.67, 25.96], [-0.05, 5.85, 26.82], [2.0, 7.85, 27.0], [-6.31, 2.08, 27.3], [0.02, 3.33, 27.39], [-5.99, 0.61, 50.79], [-7.97, 1.14, 50.01], [-0.34, 7.74, 50.19], [-3.66, 6.35, 50.15], [-5.61, 6.89, 49.4], [0.16, 1.25, 47.89], [-1.9, 1.8, 47.31], [-5.02, 0.46, 47.33], [-6.09, 7.01, 47.21], [0.44, 7.55, 46.58], [-2.4, 1.93, 45.15], [-3.35, 6.43, 44.45], [-7.59, 1.1, 44.45], [-0.07, 7.66, 44.44], [-4.23, 0.27, 43.74], [-3.85, 6.52, 42.28], [-5.87, 7.06, 41.58], [-1.56, 1.72, 41.58], [-4.73, 0.35, 41.57], [-6.75, 0.9, 40.87], [-6.37, 7.14, 39.41], [0.16, 7.68, 38.71], [-3.01, 6.31, 38.71], [-7.25, 0.98, 38.7], [-0.72, 1.52, 38.01], [-0.34, 7.76, 36.54], [-4.5, 0.38, 35.84], [-5.53, 6.93, 35.84], [-1.22, 1.6, 35.83], [-3.24, 2.14, 35.14], [-5.0, 0.48, 33.68], [-7.04, 1.01, 33.02], [0.57, 7.81, 32.88], [-2.66, 6.23, 32.99], [-4.69, 6.77, 32.31], [-7.48, 1.12, 30.83], [-0.96, 1.62, 30.13], [-4.15, 0.05, 30.15], [-5.02, 6.88, 30.14], [1.6, 7.5, 29.26], [-4.92, 4.57, 50.79], [-6.9, 5.11, 50.01], [-1.41, 3.78, 50.19], [-4.73, 2.39, 50.15], [-6.68, 2.93, 49.4], [1.23, 5.22, 47.89], [-0.83, 5.76, 47.31], [-3.95, 4.42, 47.33], [-7.16, 3.05, 47.21], [-0.63, 3.59, 46.58], [-1.33, 5.89, 45.15], [-4.42, 2.47, 44.45], [-6.52, 5.06, 44.45], [-1.14, 3.69, 44.44], [-3.16, 4.24, 43.74], [-4.92, 2.55, 42.28], [-6.94, 3.09, 41.58], [-0.49, 5.69, 41.58], [-3.66, 4.32, 41.57], [-5.68, 4.86, 40.87], [-7.44, 3.17, 39.41], [-0.91, 3.72, 38.71], [-4.08, 2.35, 38.71], [-6.18, 4.94, 38.7], [0.35, 5.48, 38.01], [-1.41, 3.8, 36.54], [-3.43, 4.34, 35.84], [-6.6, 2.97, 35.84], [-0.15, 5.56, 35.83], [-2.17, 6.11, 35.14], [-3.95, 4.46, 33.7], [-5.96, 5.01, 32.96], [-0.51, 3.85, 32.96], [-3.76, 2.29, 33.0], [-5.81, 2.81, 32.34], [-6.39, 5.15, 30.72], [0.24, 5.73, 29.88], [-3.16, 4.04, 30.35], [-6.28, 2.9, 30.21], [0.22, 3.5, 29.64]], "relaxed_positions_A": [[-4.28, 2.09, 6.81], [-2.14, 3.47, 7.0], [-4.28, 5.5, 7.44], [-2.14, 7.53, 7.59], [-2.14, 0.78, 8.48], [-2.14, 3.78, 9.59], [-4.28, 5.12, 10.35], [-2.14, 7.19, 10.65], [-2.14, 1.35, 10.99], [-4.28, 2.68, 11.64], [-4.28, 5.54, 12.92], [-2.14, 6.87, 13.61], [-2.14, 1.01, 13.92], [-4.28, 3.07, 14.22], [-2.14, 4.41, 14.92], [-2.14, 7.27, 16.2], [-2.14, 0.68, 16.89], [-4.28, 2.74, 17.19], [-2.14, 4.8, 17.5], [-4.28, 6.14, 18.19], [-2.14, 1.07, 19.47], [-4.28, 2.41, 20.16], [-2.14, 4.47, 20.47], [-4.28, 6.53, 20.78], [-2.14, 7.87, 21.47], [-4.28, 2.8, 22.75], [-2.15, 4.14, 23.43], [-4.29, 6.23, 23.74], [-4.27, 0.32, 24.03], [-2.13, 1.65, 24.68], [-2.21, 4.7, 25.95], [-4.33, 5.97, 26.86], [-4.27, 0.01, 27.03], [-2.12, 1.99, 27.23], [-4.14, 3.49, 27.79], [0.0, 2.09, 6.81], [-6.41, 3.47, 7.0], [-0.0, 5.5, 7.44], [-6.42, 7.53, 7.59], [-6.42, 0.78, 8.48], [-6.42, 3.78, 9.59], [0.0, 5.12, 10.35], [-6.42, 7.19, 10.65], [-6.42, 1.35, 10.99], [0.0, 2.68, 11.64], [0.0, 5.54, 12.92], [-6.42, 6.87, 13.61], [-6.42, 1.01, 13.92], [0.0, 3.07, 14.22], [-6.42, 4.41, 14.92], [-6.42, 7.27, 16.2], [-6.42, 0.68, 16.89], [0.0, 2.74, 17.19], [-6.42, 4.8, 17.5], [0.0, 6.14, 18.19], [-6.42, 1.07, 19.47], [0.0, 2.41, 20.16], [-6.42, 4.47, 20.47], [0.0, 6.53, 20.78], [-6.42, 7.87, 21.47], [0.0, 2.8, 22.75], [-6.42, 4.13, 23.43], [0.0, 6.2, 23.75], [0.03, 0.33, 24.03], [-6.39, 1.66, 24.75], [-6.36, 4.66, 25.96], [-0.05, 5.84, 26.83], [2.01, 7.85, 27.0], [-6.3, 2.04, 27.32], [0.03, 3.31, 27.39], [-5.99, 0.61, 50.86], [-7.97, 1.14, 50.09], [-0.34, 7.74, 50.26], [-3.66, 6.35, 50.22], [-5.61, 6.89, 49.47], [0.16, 1.25, 47.96], [-1.9, 1.8, 47.38], [-5.02, 0.46, 47.4], [-6.09, 7.01, 47.28], [0.44, 7.55, 46.65], [-2.4, 1.93, 45.22], [-3.35, 6.43, 44.52], [-7.59, 1.1, 44.52], [-0.07, 7.66, 44.51], [-4.23, 0.27, 43.81], [-3.85, 6.51, 42.35], [-5.87, 7.06, 41.65], [-1.56, 1.72, 41.65], [-4.73, 0.35, 41.64], [-6.75, 0.89, 40.95], [-6.37, 7.14, 39.48], [0.16, 7.68, 38.78], [-3.01, 6.31, 38.78], [-7.25, 0.98, 38.77], [-0.72, 1.52, 38.08], [-0.34, 7.76, 36.61], [-4.5, 0.37, 35.91], [-5.53, 6.93, 35.91], [-1.22, 1.6, 35.9], [-3.24, 2.14, 35.21], [-4.99, 0.48, 33.74], [-7.04, 1.02, 33.06], [0.59, 7.85, 32.95], [-2.65, 6.24, 33.04], [-4.69, 6.78, 32.34], [-7.49, 1.12, 30.85], [-0.99, 1.61, 30.14], [-4.15, 0.08, 30.2], [-5.02, 6.88, 30.15], [1.59, 7.5, 29.25], [-4.92, 4.57, 50.86], [-6.9, 5.11, 50.09], [-1.41, 3.78, 50.26], [-4.73, 2.39, 50.22], [-6.68, 2.92, 49.47], [1.23, 5.22, 47.96], [-0.83, 5.76, 47.38], [-3.95, 4.42, 47.4], [-7.16, 3.05, 47.28], [-0.63, 3.58, 46.65], [-1.33, 5.89, 45.22], [-4.42, 2.47, 44.52], [-6.52, 5.06, 44.52], [-1.14, 3.69, 44.51], [-3.16, 4.24, 43.81], [-4.92, 2.55, 42.35], [-6.94, 3.09, 41.65], [-0.49, 5.69, 41.65], [-3.66, 4.32, 41.64], [-5.68, 4.86, 40.95], [-7.44, 3.17, 39.48], [-0.91, 3.72, 38.78], [-4.08, 2.35, 38.78], [-6.18, 4.94, 38.77], [0.35, 5.48, 38.08], [-1.41, 3.8, 36.61], [-3.43, 4.34, 35.91], [-6.6, 2.97, 35.91], [-0.15, 5.56, 35.9], [-2.17, 6.11, 35.21], [-3.95, 4.46, 33.75], [-5.96, 5.02, 32.99], [-0.47, 3.89, 33.02], [-3.75, 2.29, 33.05], [-5.81, 2.81, 32.38], [-6.4, 5.16, 30.74], [0.2, 5.73, 29.88], [-3.14, 4.06, 30.38], [-6.29, 2.9, 30.23], [0.21, 3.49, 29.64]], "largest_force_eV_per_A": 0.038}, "run_times": ["structure search with the learned potential PET-MAD and D3 (150 atoms): 309 s on 16 vCPUs (AMD EPYC).", "r²SCAN+rVV10 potentials and edges of a bulk crystal in our DFT code, 2 runs (5 atoms): 6 to 7 s each on 16 vCPUs (AMD EPYC).", "HSE06 band edges of a bulk crystal in our DFT code (5 atoms): 10 s on 16 vCPUs (AMD EPYC).", "HSE06 band edges of a bulk crystal in our DFT code (5 atoms): 41 s on 16 vCPUs (AMD EPYC).", "r²SCAN+rVV10 relaxation of a slab in our DFT code, 3 runs (70 to 150 atoms): 78 to 520 s each on 16 vCPUs (Intel Xeon).", "r²SCAN+rVV10 single point of a slab in our DFT code, 3 runs (70 to 150 atoms): 109 to 482 s each on 16 vCPUs (AMD EPYC, Intel Xeon)."]}